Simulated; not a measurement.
{"series": "Single impacts of Ar at 25 eV on bare Cu(111), after adding 9.1 Cl per nm², along the normal", "what_changes": "the aim", "about": "These values are gathered from the members' own records, and the series may have further members that aren't given here. A pair of members is compared in the methods that have both. The methods disagree on it if two put it in opposite orders, each by more than any stated margin, and it's otherwise too close to tell if one is within that margin. Signs are counted likewise. A percentage is null where the mean size is within the margin. Agreement between methods doesn't show that they're right.", "quantities": [{"quantity": "the share of its energy that the projectile takes away, in %", "methods_and_checks": ["Each value is from one trajectory of a neutral atom into a slab at rest, by Born–Oppenheimer dynamics in VASP in the functional that is named. It hasn't been checked against measurements. The periodic cells are small, which can change what leaves and the damage. Such cells were tested against much larger ones with Ar, on a learned potential. Where either cell lost an atom off its top, both lost as many in about 70%. The counts of broken bonds differed by 28% of their mean. Bonds are judged by distance."], "members": [{"member": "a point 0.1 Å from the highest Cu atom", "note": "In r²SCAN: The Ar is reflected, and keeps 0.86 eV (3.5% of its energy). Nothing else leaves within 551 fs. Its own record lists a doubt.", "r²SCAN": 3.5}, {"member": "a point 0.1 Å from the highest atom, which is Cl", "note": "In r²SCAN: The Ar is reflected, and keeps 0.79 eV (3.1% of its energy). Nothing else leaves within 537 fs. Its own record lists a doubt.", "r²SCAN": 3.1}, {"member": "a point 0.1 Å from the middle of the widest gap between the top atoms", "note": "In r²SCAN: The Ar is reflected, and keeps 3.41 eV (13.6% of its energy). Nothing else leaves within 539 fs. Its own record lists a doubt.", "r²SCAN": 13.6}, {"member": "point 1 of an evenly scattered sequence", "note": "In r²SCAN: The Ar is reflected, and keeps 2.79 eV (11.2% of its energy). Nothing else leaves within 535 fs. Its own record lists a doubt.", "r²SCAN": 11.2}, {"member": "point 2 of an evenly scattered sequence", "note": "In r²SCAN: The Ar is reflected, and keeps 3.31 eV (13.2% of its energy). Nothing else leaves within 541 fs. Its own record lists a doubt.", "r²SCAN": 13.2}]}, {"quantity": "the projectile's greatest depth beneath the host's highest atom, in Å", "methods_and_checks": ["Each value is from one trajectory of a neutral atom into a slab at rest, by Born–Oppenheimer dynamics in VASP in the functional that is named. It hasn't been checked against measurements."], "members": [{"member": "a point 0.1 Å from the highest Cu atom", "note": "Its own record lists a doubt.", "r²SCAN": -1.4}, {"member": "a point 0.1 Å from the highest atom, which is Cl", "note": "Its own record lists a doubt.", "r²SCAN": -2.6}, {"member": "a point 0.1 Å from the middle of the widest gap between the top atoms", "note": "Its own record lists a doubt.", "r²SCAN": -0.73}, {"member": "point 1 of an evenly scattered sequence", "note": "Its own record lists a doubt.", "r²SCAN": -1.25}, {"member": "point 2 of an evenly scattered sequence", "note": "Its own record lists a doubt.", "r²SCAN": -0.7}]}, {"quantity": "the greatest kinetic energy of any of the slab's atoms, in eV", "methods_and_checks": ["Each value is from one trajectory of a neutral atom into a slab at rest, by Born–Oppenheimer dynamics in VASP in the functional that is named. It hasn't been checked against measurements."], "members": [{"member": "a point 0.1 Å from the highest Cu atom", "note": "Its own record lists a doubt.", "r²SCAN": 7.75}, {"member": "a point 0.1 Å from the highest atom, which is Cl", "note": "Its own record lists a doubt.", "r²SCAN": 11.8}, {"member": "a point 0.1 Å from the middle of the widest gap between the top atoms", "note": "Its own record lists a doubt.", "r²SCAN": 18.35}, {"member": "point 1 of an evenly scattered sequence", "note": "Its own record lists a doubt.", "r²SCAN": 9.32}, {"member": "point 2 of an evenly scattered sequence", "note": "Its own record lists a doubt.", "r²SCAN": 17.66}]}, {"quantity": "the potential energy at the step with the greatest force on the projectile, in eV", "methods_and_checks": ["Single points in VASP on structures from one r²SCAN trajectory for each member, counted from the slab at rest and the projectile far away. All the methods share those structures, and what an impact leaves is partly chance, so their agreement doesn't make a jump between members a trend. No such energy has been checked against a measurement."], "members": [{"member": "a point 0.1 Å from the highest Cu atom", "note": "Its own record lists a doubt.", "r²SCAN": 11.89, "r²SCAN+rVV10": 11.64, "PBEsol": 10.91, "RPBE": 12.97}, {"member": "a point 0.1 Å from the highest atom, which is Cl", "note": "Its own record lists a doubt.", "r²SCAN": 13.32, "r²SCAN+rVV10": 13.14, "PBEsol": 12.54, "RPBE": 13.72}, {"member": "a point 0.1 Å from the middle of the widest gap between the top atoms", "note": "Its own record lists a doubt.", "r²SCAN": 16.4, "r²SCAN+rVV10": 16.14, "PBEsol": 15.81, "RPBE": 17.55}, {"member": "point 1 of an evenly scattered sequence", "note": "Its own record lists a doubt.", "r²SCAN": 9.88, "r²SCAN+rVV10": 9.7, "PBEsol": 9.14, "RPBE": 10.22}, {"member": "point 2 of an evenly scattered sequence", "note": "Its own record lists a doubt.", "r²SCAN": 16.23, "r²SCAN+rVV10": 15.97, "PBEsol": 15.63, "RPBE": 17.4}], "agreement": {"margin": 0.2, "all methods": {"on_each_member's_sign": {"agree": 5, "disagree": 0}, "on_each_pair's_order": {"agree": 9, "disagree": 0, "too_close_to_tell": 1}}, "r²SCAN+rVV10 against r²SCAN": {"on_each_member's_sign": {"agree": 5, "disagree": 0}, "on_each_pair's_order": {"agree": 9, "disagree": 0, "too_close_to_tell": 1}, "mean_difference": -0.226, "mean_absolute_difference_as_percent_of_the_mean_size": 1.7, "mean_absolute_difference_in_changes_between_members_as_percent_of_their_mean_size": 1.4}, "PBEsol against r²SCAN": {"on_each_member's_sign": {"agree": 5, "disagree": 0}, "on_each_pair's_order": {"agree": 9, "disagree": 0, "too_close_to_tell": 1}, "mean_difference": -0.738, "mean_absolute_difference_as_percent_of_the_mean_size": 5.4, "mean_absolute_difference_in_changes_between_members_as_percent_of_their_mean_size": 5.5}, "RPBE against r²SCAN": {"on_each_member's_sign": {"agree": 5, "disagree": 0}, "on_each_pair's_order": {"agree": 9, "disagree": 0, "too_close_to_tell": 1}, "mean_difference": 0.828, "mean_absolute_difference_as_percent_of_the_mean_size": 6.1, "mean_absolute_difference_in_changes_between_members_as_percent_of_their_mean_size": 13.9}}}]}